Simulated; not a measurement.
{"material": "Pm-3n Nb₃Te(100) on Pnma NdBO₃(100)", "family": "metals on semiconductors and insulators", "design": {"substrate": "NdBO3", "film": "Nb3Te", "fit": 1}, "method": "One abrupt interface between two stoichiometric slabs in vacuum, at 0 K, with the film strained to the substrate. Indices are on the axes of each space group's standard setting. Each crystal was relaxed beforehand in r²SCAN+rVV10 in VASP. The learned potential PET-MAD ranked its faces and endings, and with D3 chose the arrangement, and but for magnetic metals and some other magnets set the film's thinning and inner displacements and each slab's far face, which DFT holds as they are. r²SCAN+rVV10 in our DFT code (PAW, 480 eV, dipole correction) relaxed up to 6 Å on each side of the interface, and the same atoms of each slab alone, for up to three pairs of endings. The values are those of the pair with the highest work of separation less the cost of its two cuts, which is the potential's less what the bare slabs gain in DFT. Band edges are those of the unstrained bulk crystals in HSE06, plus any spin–orbit shift from r²SCAN in VASP, lined up by the atoms' potentials in each slab's middle, and followed to the interface along any field there.", "check_against_measurements": {"summary": "The barriers were compared with published measurements on 249 pairs, whatever face was measured and with a pair's two barriers related by its measured gap, and were 0.45 eV off for electrons and 0.53 for holes (root mean square), with the largest misses on wide gaps. Their differences between two substrates under one metal beat predicting none, though for electrons only narrowly without the gaps of over 5 eV, but those between two metals on one substrate didn't: they were 0.44 eV off against 0.38, though 70% of those measured at 0.2 eV or more had the right sign. The works were compared with those of 62 pairs, mostly from liquid drops on ceramics or glass and then raised by 28% (the median by which the solid metals' calculated surface energies exceed their liquids' measured surface tensions), and were 0.76 J/m² too high on average, most of all on nitrides, SiC and diamond, and their differences were worse than predicting none (1.04 against 0.54 J/m²). The dipole is unchecked. Where two metals' barriers were calculated to differ by 0.65 eV or more, the measured difference was typically a third of that, so a ranking of metals is the calculation's, and may not hold in real contacts. The 25 electron barriers that were calculated at 0.6 eV or less, with 1.5 eV or more for holes, were 0.5 eV too low on average. About a fifth of the library was added after this comparison: most of its magnets, ordered alloys and semimetals, every crystal of over 24 atoms, and those with Pr, Nd or a noble gas. Eleven electron barriers with those metals, seven of them Cr's, were then 0.77 eV off, or 0.43 without Cr on BN, which was 2.2 eV too low. Three more were stopped unfinished.", "properties": {"electron barrier": {"bar": "missed, with an error in a change of substrate of 0.63 eV, against a bar of 0.40 and 1.31 for predicting no change", "least_change_taken_as_resolved": "0.65 eV"}, "hole barrier": {"bar": "missed, with an error in a change of substrate of 0.80 eV, against a bar of 0.40 and 1.71 for predicting no change", "least_change_taken_as_resolved": "0.8 eV"}}, "failed": {"a barrier's change between two metals on one substrate": "an error of 0.44 eV, against a bar of 0.40 and 0.38 for predicting no change", "work of separation": "an error in a change of 1.04 J/m², against a bar of 0.45 and 0.54 for predicting no change"}}, "known_limit": "Against measurements of liquid metals on crystals with a gap, this method's works of separation did worse than predicting no change. They are those of ideal, clean faces, and can be many times the measured ones, above all on diamond, SiC and nitrides.", "warnings": ["The 4f electrons of Nd are held in the core, as for a trivalent atom, by pslibrary's PAW files with an added f projector that was set by agreement with VASP.", "In real NdBO₃, 4f levels can lie inside this gap, which may then be narrower by half an eV or more, and neither code has them.", "Nothing tests how far the two crystals would react in time, or whether this interface could be grown. Other faces, endings or oxygen contents can give very different values."], "substrate": {"formula": "NdBO3", "space_group": "Pnma", "lattice_lengths_A": [5.695, 5.04, 8.076], "face": "(100)", "cells_in_the_ending": 1, "outer_planes_before_relaxing": "BO₃, Nd₂ at 0.9 Å, BO₃ at 1.9 Å, BO₃ at 2.9 Å", "on_the_relaxed_bare_face": "each element's outermost atom lies at a depth of 0.0 Å for B, 0.0 Å for O and 0.9 Å for Nd", "hse06_gap_eV": 6.42, "r2scan_rvv10_gap_without_spin_orbit_coupling_eV": 5.26, "spin_orbit_coupling_included": true, "bare_ionisation_energy_eV": 7.26, "bare_electron_affinity_eV": 0.83}, "film": {"formula": "Nb3Te", "space_group": "Pm-3n", "lattice_lengths_A": [5.254, 5.254, 5.254], "face": "(100)", "cells_in_the_ending": 1, "outer_planes_before_relaxing": "Nb₂Te, Nb at 1.3 Å, Nb₂Te at 2.6 Å", "on_the_relaxed_bare_face": "each element's outermost atom lies at a depth of 0.0 Å for Te and 0.4 Å for Nb", "note": "The lattice lengths are the unstrained crystal's, and the bare levels the strained film's.", "bare_work_function_eV": 3.94}, "fit": "3 cells of Nb₃Te(100) on 2 of NdBO₃(100), with [010] along [010], in 81.4 Å² and 200 atoms; the film is strained by +2.5% and −4.1% in the plane and +0.7% along its normal", "values": {"electron_barrier_eV": 2.19, "hole_barrier_eV": 4.24, "work_of_separation_J_per_m2": 1.4, "shortest_distance_across_A": 2.12, "interface_dipole_eV": 0.93}, "standard_errors": {}, "definitions": {"electron_barrier_eV": "The substrate's conduction edge less the Fermi level.", "hole_barrier_eV": "The Fermi level less the substrate's valence edge.", "work_of_separation_J_per_m2": "The energy to part the interface into two relaxed slabs, with the film still strained.", "shortest_distance_across_A": "The shortest distance between an atom of the substrate and one of the film.", "interface_dipole_eV": "How far joining raises the film's levels against the substrate's, from where a common vacuum level puts them."}, "search": ["the learned potential PET-MAD, with D3's dispersion, relaxed 32 placings of 2 pairs of endings, and has a work of separation of 1.43 J/m² for this one", "NdBO₃ ends, before relaxing and in one cell of its face, in BO₃, Nd₂ at 0.9 Å, BO₃ at 1.9 Å, BO₃ at 2.9 Å", "Nb₃Te ends, before relaxing and in one cell of its face, in Nb₂Te, Nb at 1.3 Å, Nb₂Te at 2.6 Å", "the potential has no spin, and was given La in place of Nd"], "other_endings": ["in the same DFT with Nb₃Te ending in Nb, Nb₂Te at 1.3 Å, Nb at 2.6 Å, which ranks 0.13 J/m² behind: electron barrier 1.82 eV, hole barrier 4.60 eV, dipole +1.15 eV and work of separation 1.43 J/m², with a bare work function of 3.80 eV for Nb₃Te and Nb–O nearest across (its joined cell's furthest atom, of O, moved 0.71 Å)"], "bonding": "shortest distance across 2.12 Å (Nb–O, the film's atom first); contacts within 1.17 times their covalent radii and 0.7 Å of both atoms' shortest: Nb–O 4.9 per nm² at 2.12–2.19 Å, Nb–B 3.7 per nm² at 2.67–2.77 Å, Te–Nd 3.7 per nm² at 3.47–3.57 Å, Nb–Nd 2.5 per nm² at 3.66–3.74 Å", "structure": {"cell_A": [[5.04, 0.0, 0.0], [0.0, 16.151, 0.0], [0.0, 0.0, 48.0]], "symbols": "B O O O Nd Nd O O O B B O O O Nd Nd O O O B B O O O Nd Nd O O O B B O O O Nd Nd O O O B B O O O Nd Nd O O O B B O O O Nd Nd O O O B B O O O Nd Nd O O O B B O O O Nd Nd O O O B B O O O Nd Nd O O O B B O O O Nd Nd O O O B B O O O Nd Nd O O O B B O O O Nd Nd O O O B B O O O Nd Nd O O O B B O O O Nd Nd O O O B Nb Nb Nb Te Nb Nb Nb Te Nb Nb Nb Te Nb Nb Nb Te Nb Nb Nb Te Nb Nb Nb Te Nb Nb Nb Te Nb Nb Nb Te Nb Nb Nb Te Nb Nb Nb Te Nb Nb Nb Te Nb Nb Nb Te Nb Nb Nb Te Nb Nb Nb Te Nb Nb Nb Te", "substrate_atoms": 140, "positions_from_the_learned_potential_A": [[1.26, 2.0, 7.33], [0.09, 2.73, 7.44], [2.43, 2.73, 7.46], [1.26, 0.64, 7.37], [1.26, 4.64, 8.34], [3.78, 0.86, 8.2], [3.78, 4.64, 9.19], [4.96, 6.69, 9.14], [2.6, 6.69, 9.14], [3.78, 6.01, 9.21], [1.26, 2.13, 10.21], [0.08, 1.45, 10.24], [2.44, 1.45, 10.25], [1.26, 3.5, 10.36], [1.26, 7.42, 11.1], [3.78, 3.37, 11.27], [3.78, 7.54, 12.05], [4.96, 5.48, 12.14], [2.6, 5.48, 12.14], [3.78, 6.18, 12.16], [1.26, 1.92, 13.2], [0.08, 2.61, 13.22], [2.44, 2.61, 13.22], [1.26, 0.55, 13.3], [1.26, 4.72, 14.1], [3.78, 0.69, 14.19], [3.78, 4.59, 14.99], [4.96, 6.65, 15.06], [2.6, 6.65, 15.06], [3.78, 5.96, 15.09], [1.26, 2.12, 16.05], [0.08, 1.42, 16.07], [2.44, 1.42, 16.07], [1.26, 3.48, 16.14], [1.26, 7.39, 16.95], [3.78, 3.35, 17.04], [3.78, 7.52, 17.84], [4.96, 5.46, 17.91], [2.6, 5.46, 17.91], [3.78, 6.16, 17.94], [1.26, 1.92, 18.9], [0.08, 2.61, 18.92], [2.44, 2.61, 18.92], [1.26, 0.55, 18.99], [1.26, 4.72, 19.79], [3.78, 0.69, 19.88], [3.78, 4.59, 20.69], [4.96, 6.65, 20.76], [2.6, 6.65, 20.76], [3.78, 5.96, 20.78], [1.25, 2.14, 21.85], [0.09, 1.42, 21.85], [2.44, 1.44, 21.89], [1.24, 3.49, 21.96], [1.27, 7.38, 22.71], [3.78, 3.37, 22.81], [3.78, 7.52, 23.63], [4.96, 5.5, 23.97], [2.62, 5.43, 23.64], [3.77, 6.16, 23.81], [1.24, 1.93, 24.82], [0.05, 2.6, 24.8], [2.42, 2.65, 24.87], [1.28, 0.57, 24.92], [1.35, 4.72, 25.73], [3.74, 0.69, 25.75], [4.17, 4.65, 26.87], [4.96, 6.91, 26.93], [2.79, 6.51, 26.18], [3.91, 6.01, 26.77], [1.26, 10.07, 7.33], [0.09, 10.8, 7.44], [2.43, 10.8, 7.46], [1.26, 8.72, 7.37], [1.26, 12.71, 8.34], [3.78, 8.94, 8.2], [3.78, 12.71, 9.19], [4.96, 14.76, 9.14], [2.6, 14.76, 9.14], [3.78, 14.09, 9.21], [1.26, 10.2, 10.21], [0.08, 9.53, 10.24], [2.44, 9.52, 10.25], [1.26, 11.58, 10.36], [1.26, 15.5, 11.1], [3.78, 11.44, 11.27], [3.78, 15.62, 12.05], [4.96, 13.56, 12.14], [2.6, 13.56, 12.14], [3.78, 14.26, 12.16], [1.26, 9.99, 13.2], [0.08, 10.69, 13.22], [2.44, 10.69, 13.22], [1.26, 8.63, 13.3], [1.26, 12.8, 14.1], [3.78, 8.76, 14.19], [3.78, 12.67, 14.99], [4.96, 14.73, 15.06], [2.6, 14.73, 15.06], [3.78, 14.03, 15.09], [1.26, 10.2, 16.05], [0.08, 9.5, 16.07], [2.44, 9.5, 16.07], [1.26, 11.56, 16.14], [1.26, 15.47, 16.95], [3.78, 11.43, 17.04], [3.78, 15.6, 17.84], [4.96, 13.54, 17.91], [2.6, 13.54, 17.91], [3.78, 14.23, 17.94], [1.26, 9.99, 18.9], [0.08, 10.69, 18.92], [2.44, 10.69, 18.92], [1.26, 8.63, 18.99], [1.26, 12.8, 19.79], [3.78, 8.76, 19.88], [3.78, 12.67, 20.69], [4.96, 14.73, 20.76], [2.6, 14.73, 20.76], [3.78, 14.03, 20.78], [1.26, 10.2, 21.85], [0.09, 9.49, 21.85], [2.45, 9.52, 21.89], [1.25, 11.56, 21.96], [1.27, 15.48, 22.72], [3.81, 11.44, 22.78], [3.78, 15.62, 23.65], [4.97, 13.59, 24.0], [2.64, 13.51, 23.58], [3.77, 14.26, 23.82], [1.28, 9.99, 24.79], [0.1, 10.68, 24.78], [2.46, 10.7, 24.85], [1.29, 8.63, 24.87], [1.4, 12.74, 25.66], [3.8, 8.73, 25.71], [4.26, 12.75, 26.88], [4.93, 15.04, 26.99], [2.86, 14.54, 26.06], [3.97, 14.09, 26.7], [2.1, 11.17, 40.67], [4.63, 12.47, 39.43], [4.63, 9.88, 39.43], [2.11, 13.86, 39.77], [2.11, 11.17, 38.23], [3.37, 13.86, 36.94], [0.86, 13.87, 36.94], [4.63, 11.17, 36.84], [2.11, 11.17, 35.56], [4.63, 12.51, 34.25], [4.64, 9.84, 34.25], [2.12, 13.86, 34.25], [2.12, 11.17, 32.92], [3.38, 13.87, 31.63], [0.85, 13.87, 31.64], [4.64, 11.2, 31.67], [2.13, 11.17, 30.18], [4.58, 12.42, 28.99], [4.69, 9.85, 29.22], [2.09, 13.86, 29.05], [2.1, 5.78, 40.67], [4.63, 7.09, 39.43], [4.63, 4.49, 39.43], [2.11, 8.48, 39.77], [2.11, 5.79, 38.23], [3.37, 8.48, 36.94], [0.86, 8.48, 36.94], [4.63, 5.79, 36.84], [2.11, 5.79, 35.56], [4.63, 7.12, 34.25], [4.64, 4.45, 34.25], [2.12, 8.48, 34.25], [2.12, 5.79, 32.91], [3.39, 8.48, 31.61], [0.86, 8.49, 31.61], [4.64, 5.78, 31.64], [2.12, 5.77, 30.14], [4.76, 7.07, 29.05], [4.54, 4.52, 29.0], [2.19, 8.54, 28.88], [2.1, 0.4, 40.67], [4.63, 1.7, 39.43], [4.63, 15.26, 39.43], [2.11, 3.09, 39.77], [2.11, 0.4, 38.23], [3.37, 3.1, 36.94], [0.86, 3.1, 36.94], [4.63, 0.41, 36.84], [2.11, 0.4, 35.56], [4.63, 1.74, 34.25], [4.64, 15.22, 34.25], [2.12, 3.1, 34.25], [2.11, 0.41, 32.93], [3.37, 3.09, 31.6], [0.85, 3.09, 31.6], [4.63, 0.38, 31.69], [2.1, 0.4, 30.19], [4.57, 1.75, 29.24], [4.67, 15.32, 29.07], [2.03, 3.01, 28.83]], "relaxed_positions_A": [[1.26, 2.0, 7.33], [0.09, 2.73, 7.44], [2.43, 2.73, 7.46], [1.26, 0.64, 7.37], [1.26, 4.64, 8.34], [3.78, 0.86, 8.2], [3.78, 4.64, 9.19], [4.96, 6.69, 9.14], [2.6, 6.69, 9.14], [3.78, 6.01, 9.21], [1.26, 2.13, 10.21], [0.08, 1.45, 10.24], [2.44, 1.45, 10.25], [1.26, 3.5, 10.36], [1.26, 7.42, 11.1], [3.78, 3.37, 11.27], [3.78, 7.54, 12.05], [4.96, 5.48, 12.14], [2.6, 5.48, 12.14], [3.78, 6.18, 12.16], [1.26, 1.92, 13.2], [0.08, 2.61, 13.22], [2.44, 2.61, 13.22], [1.26, 0.55, 13.3], [1.26, 4.72, 14.1], [3.78, 0.69, 14.19], [3.78, 4.59, 14.99], [4.96, 6.65, 15.06], [2.6, 6.65, 15.06], [3.78, 5.96, 15.09], [1.26, 2.12, 16.05], [0.08, 1.42, 16.07], [2.44, 1.42, 16.07], [1.26, 3.48, 16.14], [1.26, 7.39, 16.95], [3.78, 3.35, 17.04], [3.78, 7.52, 17.84], [4.96, 5.46, 17.91], [2.6, 5.46, 17.91], [3.78, 6.16, 17.94], [1.26, 1.92, 18.9], [0.08, 2.61, 18.92], [2.44, 2.61, 18.92], [1.26, 0.55, 18.99], [1.26, 4.72, 19.79], [3.78, 0.69, 19.88], [3.78, 4.59, 20.69], [4.96, 6.65, 20.76], [2.6, 6.65, 20.76], [3.78, 5.96, 20.78], [1.25, 2.13, 21.76], [0.08, 1.41, 21.76], [2.44, 1.45, 21.8], [1.23, 3.49, 21.85], [1.27, 7.38, 22.64], [3.76, 3.36, 22.74], [3.78, 7.53, 23.48], [4.98, 5.51, 23.75], [2.63, 5.43, 23.48], [3.78, 6.16, 23.64], [1.21, 1.96, 24.65], [-0.01, 2.58, 24.63], [2.36, 2.71, 24.72], [1.29, 0.6, 24.71], [1.32, 4.77, 25.53], [3.68, 0.69, 25.56], [4.16, 4.68, 26.57], [4.95, 6.92, 26.61], [2.72, 6.55, 25.97], [3.87, 6.04, 26.49], [1.26, 10.07, 7.33], [0.09, 10.8, 7.44], [2.43, 10.8, 7.46], [1.26, 8.72, 7.37], [1.26, 12.71, 8.34], [3.78, 8.94, 8.2], [3.78, 12.71, 9.19], [4.96, 14.76, 9.14], [2.6, 14.76, 9.14], [3.78, 14.09, 9.21], [1.26, 10.2, 10.21], [0.08, 9.53, 10.24], [2.44, 9.52, 10.25], [1.26, 11.58, 10.36], [1.26, 15.5, 11.1], [3.78, 11.44, 11.27], [3.78, 15.62, 12.05], [4.96, 13.56, 12.14], [2.6, 13.56, 12.14], [3.78, 14.26, 12.16], [1.26, 9.99, 13.2], [0.08, 10.69, 13.22], [2.44, 10.69, 13.22], [1.26, 8.63, 13.3], [1.26, 12.8, 14.1], [3.78, 8.76, 14.19], [3.78, 12.67, 14.99], [4.96, 14.73, 15.06], [2.6, 14.73, 15.06], [3.78, 14.03, 15.09], [1.26, 10.2, 16.05], [0.08, 9.5, 16.07], [2.44, 9.5, 16.07], [1.26, 11.56, 16.14], [1.26, 15.47, 16.95], [3.78, 11.43, 17.04], [3.78, 15.6, 17.84], [4.96, 13.54, 17.91], [2.6, 13.54, 17.91], [3.78, 14.23, 17.94], [1.26, 9.99, 18.9], [0.08, 10.69, 18.92], [2.44, 10.69, 18.92], [1.26, 8.63, 18.99], [1.26, 12.8, 19.79], [3.78, 8.76, 19.88], [3.78, 12.67, 20.69], [4.96, 14.73, 20.76], [2.6, 14.73, 20.76], [3.78, 14.03, 20.78], [1.26, 10.2, 21.75], [0.09, 9.48, 21.75], [2.45, 9.53, 21.8], [1.23, 11.56, 21.85], [1.27, 15.47, 22.66], [3.78, 11.44, 22.72], [3.78, 15.6, 23.49], [4.99, 13.59, 23.79], [2.65, 13.48, 23.45], [3.78, 14.24, 23.65], [1.25, 10.01, 24.63], [0.06, 10.67, 24.58], [2.43, 10.73, 24.7], [1.29, 8.65, 24.7], [1.37, 12.75, 25.5], [3.77, 8.74, 25.51], [4.23, 12.77, 26.57], [4.92, 15.05, 26.64], [2.78, 14.56, 25.87], [3.94, 14.11, 26.41], [2.13, 11.22, 40.39], [4.67, 12.52, 39.15], [4.67, 9.93, 39.14], [2.15, 13.91, 39.48], [2.15, 11.22, 37.94], [3.4, 13.91, 36.65], [0.89, 13.92, 36.65], [4.67, 11.22, 36.56], [2.15, 11.22, 35.27], [4.67, 12.56, 33.96], [4.67, 9.89, 33.96], [2.15, 13.91, 33.96], [2.16, 11.21, 32.63], [3.41, 13.91, 31.36], [0.88, 13.91, 31.36], [4.68, 11.25, 31.38], [2.16, 11.2, 29.85], [4.58, 12.41, 28.68], [4.73, 9.89, 28.94], [2.11, 13.9, 28.79], [2.13, 5.84, 40.39], [4.67, 7.14, 39.15], [4.67, 4.54, 39.14], [2.15, 8.53, 39.48], [2.15, 5.84, 37.94], [3.4, 8.53, 36.65], [0.89, 8.53, 36.65], [4.67, 5.84, 36.56], [2.15, 5.84, 35.27], [4.67, 7.18, 33.96], [4.67, 4.5, 33.96], [2.15, 8.53, 33.96], [2.15, 5.84, 32.6], [3.4, 8.52, 31.33], [0.91, 8.52, 31.34], [4.67, 5.84, 31.33], [2.15, 5.82, 29.82], [4.79, 7.13, 28.74], [4.57, 4.55, 28.72], [2.23, 8.56, 28.61], [2.13, 0.45, 40.39], [4.67, 1.75, 39.15], [4.67, 15.31, 39.14], [2.15, 3.14, 39.48], [2.15, 0.45, 37.94], [3.4, 3.15, 36.65], [0.89, 3.15, 36.65], [4.67, 0.46, 36.56], [2.15, 0.45, 35.27], [4.67, 1.79, 33.96], [4.67, 15.27, 33.96], [2.15, 3.15, 33.96], [2.14, 0.47, 32.63], [3.4, 3.17, 31.33], [0.91, 3.17, 31.31], [4.66, 0.43, 31.39], [2.13, 0.46, 29.87], [4.59, 1.79, 28.94], [4.71, 15.41, 28.73], [2.04, 3.07, 28.56]], "largest_force_eV_per_A": 0.02}, "run_times": ["structure search with the learned potential PET-MAD and D3 (200 atoms): 523 s on 16 vCPUs (AMD EPYC).", "r²SCAN+rVV10 potentials and edges of a bulk crystal in our DFT code (20 atoms): 11 s on 16 vCPUs (Intel Xeon).", "HSE06 band edges of a bulk crystal in our DFT code (20 atoms): 146 s on 16 vCPUs (AMD EPYC).", "r²SCAN+rVV10 relaxation of a slab in our DFT code, 5 runs (60 to 200 atoms): 77 to 2,826 s each on 16 vCPUs (AMD EPYC).", "r²SCAN+rVV10 single point of a slab in our DFT code, 5 runs (60 to 200 atoms): 51 to 543 s each on 16 vCPUs (AMD EPYC, Intel Xeon)."]}